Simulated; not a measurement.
{"series": "Adsorption of RuO4 on layered materials", "what_changes": "the material", "about": "These values are gathered from the members' own records, and the series may have further members that aren't given here. A pair of members is compared in the methods that have both. The methods disagree on it if two put it in opposite orders, each by more than any stated margin, and it's otherwise too close to tell if one is within that margin. Signs are counted likewise. A percentage is null where the mean size is within the margin. Agreement between methods doesn't show that they're right.", "quantities": [{"quantity": "adsorption energy, in eV", "methods_and_checks": ["Plane-wave PAW DFT, with one adsorbate in a periodic slab's cell. A learned potential proposed the poses, r²SCAN+rVV10 relaxed the best, and the other functionals took its lowest structure, which they relaxed again on metals and left as it was elsewhere, so another form may be lower in them. Each value is for the lowest structure found in which the adsorbate stays whole, counted from the clean slab and the free adsorbate, and is negative for binding. A member that reacted in every start, or in effect in its lowest structure, is missing. Reactions weren't searched for and no barrier was calculated, so a member with no remark on a lower product may be only metastable too. Members can also differ in their cell, as each one's coverage shows, and unlike surfaces in their slab's thickness and in how fully they're ended."], "members": [{"member": "a free sheet of graphene", "note": "0.8 per nm²; no bond to the surface; its class is unchecked against measurements", "r²SCAN+rVV10": -0.48, "rev-vdW-DF2": -0.43, "RPBE-D3": -0.49}, {"member": "a free monolayer of h-BN", "note": "0.7 per nm²; no bond to the surface; its class is unchecked against measurements", "r²SCAN+rVV10": -0.36, "rev-vdW-DF2": -0.29, "RPBE-D3": -0.37, "HSE06-D3": -0.36, "ωB97M-V": -0.34}, {"member": "a free monolayer of MoS₂", "note": "0.7 per nm²; no bond to the surface; its class is unchecked against measurements", "r²SCAN+rVV10": -0.39, "rev-vdW-DF2": -0.33, "RPBE-D3": -0.44, "HSE06-D3": -0.54, "ωB97M-V": -0.39}, {"member": "a free monolayer of WS₂", "note": "0.7 per nm²; no bond to the surface; its class is unchecked against measurements", "r²SCAN+rVV10": -0.4, "rev-vdW-DF2": -0.34, "RPBE-D3": -0.47, "HSE06-D3": -0.57, "ωB97M-V": -0.39}, {"member": "a free monolayer of WSe₂", "note": "0.7 per nm²; no bond to the surface; its class is unchecked against measurements; its own record has a doubt", "r²SCAN+rVV10": -0.46, "rev-vdW-DF2": -0.4, "RPBE-D3": -0.56, "HSE06-D3": -0.62}], "agreement": {"margin": 0.05, "all methods": {"on_each_member's_sign": {"agree": 5, "disagree": 0}, "on_each_pair's_order": {"agree": 3, "disagree": 0, "too_close_to_tell": 7}}, "rev-vdW-DF2 against r²SCAN+rVV10": {"on_each_member's_sign": {"agree": 5, "disagree": 0}, "on_each_pair's_order": {"agree": 6, "disagree": 0, "too_close_to_tell": 4}, "mean_difference": 0.06, "mean_absolute_difference_as_percent_of_the_mean_size": 14.4, "mean_absolute_difference_in_changes_between_members_as_percent_of_their_mean_size": 12.9}, "RPBE-D3 against r²SCAN+rVV10": {"on_each_member's_sign": {"agree": 5, "disagree": 0}, "on_each_pair's_order": {"agree": 4, "disagree": 0, "too_close_to_tell": 6}, "mean_difference": -0.048, "mean_absolute_difference_as_percent_of_the_mean_size": 11.5, "mean_absolute_difference_in_changes_between_members_as_percent_of_their_mean_size": 77.4}, "HSE06-D3 against r²SCAN+rVV10": {"on_each_member's_sign": {"agree": 4, "disagree": 0}, "on_each_pair's_order": {"agree": 2, "disagree": 0, "too_close_to_tell": 4}, "mean_difference": -0.12, "mean_absolute_difference_as_percent_of_the_mean_size": 29.8, "mean_absolute_difference_in_changes_between_members_as_percent_of_their_mean_size": 167.7}, "ωB97M-V against r²SCAN+rVV10": {"on_each_member's_sign": {"agree": 3, "disagree": 0}, "on_each_pair's_order": {"agree": 0, "disagree": 0, "too_close_to_tell": 3}, "mean_difference": 0.01, "mean_absolute_difference_as_percent_of_the_mean_size": 2.6, "mean_absolute_difference_in_changes_between_members_as_percent_of_their_mean_size": null}}}]}